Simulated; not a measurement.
{"formula": "Ni2MnAl", "space_group": "I4/mmm", "property": "plasma frequency and Fermi velocity", "method": {"name": "r²SCAN", "program": "The DFT code and BoltzTraP2 26.3.1", "known_error": "In our tests on 28 metals, its plasma frequencies missed the measured ones by 13% in the median and were mostly too high, most of all in the magnets Fe and FeSn, at 1.7 and 2.6 times the measured."}, "notes": ["BoltzTraP2 interpolated the bands from 405 irreducible k-points. The sums over the Fermi surface are at 300 K, without spin–orbit coupling. The plasma frequency is Drude's, unscreened. All electrons are taken to have one mean free path λ, which isn't calculated. Correlations that make electrons heavier are left out.", "These are the figures of the magnetic order that is given, and can change much with that order.", "The remaining notes are on the crystal's structure and ground state.", "r²SCAN can give a metal moments that are too large, or that the real one lacks, and can choose the wrong order."], "values": {"plasma_frequency_eV": 6.8, "rms_fermi_velocity_1e5_m_per_s": 7.17, "resistivity_times_mean_free_path_1e-16_ohm_m2": 8.63, "lowest_plasma_frequency_eV": 6.28, "highest_plasma_frequency_eV": 7.72, "resistivity_times_mean_free_path_along_best_axis_1e-16_ohm_m2": 5.84, "resistivity_times_mean_free_path_along_worst_axis_1e-16_ohm_m2": 11.3, "spin_polarisation_of_current_percent": 63}, "structure": {"cell": {"a": 3.958, "c": 6.121}, "sites": [["Ni", "4d", 0, 0.5, 0.25], ["Mn", "2a", 0, 0, 0], ["Al", "2b", 0, 0, 0.5]], "relaxed_in": "r²SCAN", "starting_structure": "a guess, made by putting other elements into another crystal's structure, and relaxing or resizing it with learned potentials"}, "ground_state": {"method": "r²SCAN", "program": "dft", "energy_above_hull_meV_per_atom": 0, "magnetic_order": "ferromagnetic"}, "notes_on_the_results": {"notes": ["The plasma frequency is 6.28 eV in the ab plane and 7.72 along c, with a root mean square of 6.80.", "The resistivity times λ is 11.3 × 10⁻¹⁶ Ω m² in the ab plane and 5.84 along c, with a harmonic mean of 8.63.", "The mean plasma frequency is 6.13 eV for the majority spin and 2.93 eV for the minority spin, which add in squares. In these sums the two spins have 0.17 and 0.25 states per eV and atom, with root-mean-square velocities of 10.2 and 4.00 × 10⁵ m/s. With one relaxation time, the current's spin polarisation is 63%, in favour of the majority spin."]}, "run_times": {"this_property": ["r²SCAN single point with band energies, 3 runs (4 atoms, 17×17×17 k-mesh, spin-polarised): from 10 s (bands at 163 k-points) to 15 s (bands at 405 k-points) on 16 vCPUs (AMD EPYC), summing to 37 s.", "BoltzTraP2, band interpolation and Boltzmann transport, 2 runs (4 atoms, 8 bands): 18 s (405 irreducible k-points) and 19 s (163 irreducible k-points) on 4 vCPUs (AMD EPYC).", "Together these used 12 vCPU-minutes."]}}